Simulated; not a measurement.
{"formula": "FrSbO3", "space_group": "R-3", "property": "relaxed structure and formation energy", "method": {"name": "r²SCAN+rVV10", "program": "dft", "known_error": "On layered crystals in our tests, it missed measured formation enthalpies by 0.08 eV per atom and volumes by 1.9% on average."}, "notes": ["The values with spin–orbit coupling rest on a further run, with no atom moved. All the others leave it out.", "The hull is built from a list of measured and predicted phases of these elements, in the same method. Most of those were relaxed by a learned potential and then loosely by DFT, which in a few left the potential's cell as it was.", "The formation energy is relative to bcc Fr (a calculated form, as the solid has never been made), rhombohedral Sb and O₂ molecules.", "Our list of phases has no other structure of this formula, so none was compared.", "Nearly all the compounds of Fr from which the hull is built are copies of like elements' compounds, so a missing competing phase is likelier than usual.", "Francium has no stable isotope, so this crystal is radioactive.", "The gap in r²SCAN+rVV10 is typically 20 to 30% too narrow, by our tests."], "structure": {"cell": {"a": 5.394, "c": 25.572}, "sites": [["Fr", "6c", 0, 0, 0.1152], ["Sb", "6c", 0, 0, 0.3334], ["O", "18f", 0.0002, 0.3996, 0.9555]], "relaxed_in": "r²SCAN+rVV10", "before_relaxation": {"source": "a guess, made by putting other elements into another crystal's structure, with its cell estimated from like compounds, by learned potentials and a fit to DFT's volumes", "space_group": "R-3", "cell": {"a": 5.517, "c": 23.736}, "sites": [["Fr", "6c", 0, 0, 0.1211], ["Sb", "6c", 0, 0, 0.3337], ["O", "18f", 0.0011, 0.4047, 0.9509]]}}, "values": {"formation_energy_eV_per_atom": -1.726, "energy_above_hull_meV_per_atom": 0, "band_gap_eV": 3.17, "gap_is_direct": false, "least_direct_gap_eV": 3.37, "density_g_per_cm3": 6.07, "volume_Å3_per_atom": 21.47, "magnetic_order": "none", "formation_energy_with_spin_orbit_eV_per_atom": -1.723, "band_gap_with_spin_orbit_eV": 3.14, "least_direct_gap_with_spin_orbit_eV": 3.29, "dimensions_of_bonding": 2, "is_polar": false, "nearest_neighbours_Å": {"Sb–O": 2.0, "Fr–O": 2.81}, "neighbours": {"Fr": "3 O at 2.81 Å [FrO₃, with angles of 83°; 3 more O at 3.71 Å]", "Sb": "6 O at 2.00 Å [SbO₆ octahedron, angles 78 to 103°]", "O": "2 Sb at 2.00 Å (102° apart) and 1 Fr at 2.81 Å"}, "shortest_distances_of_other_pairs_Å": {"Sb–Sb": 3.11}, "lowest_mixture_of_other_formulas": [{"formula": "Fr3Sb5O14", "space_group": "Pbam", "share_of_atoms": 0.733, "formation_energy_eV_per_atom": -1.733, "structure_is_by_analogy": true}, {"formula": "Fr3SbO4", "space_group": "Pnma", "share_of_atoms": 0.267, "formation_energy_eV_per_atom": -1.709, "structure_is_by_analogy": true}], "energy_above_that_mixture_meV_per_atom": 0}, "notes_on_the_results": {"notes": ["DFT reaches this structure both by itself and after a learned potential has taken the relaxation's first steps. No distortion of lower symmetry was looked for, except any that an order of spins or orbitals brings, so the crystal may be unstable against one.", "Through its 6 O, Sb shares edges with 3 Sb. That count leaves out Fr.", "The strongest bonds, judged by their lengths, form layers, and the shortest contact between those is Fr–Fr at 4.08 Å.", "The relaxed crystal is itself among the listed phases, one built by analogy with a form of KSbO₃.", "No moments survive from a start with parallel spins.", "The band gap is indirect, from a point near k = (0.59, −0.26, 0.9) to Γ. The least direct gap lies at Γ. Here k is in the reciprocal axes of the conventional cell."]}, "run_times": {"relaxation_and_ground_state": ["The learned potential PET-MAD, first guess at the structure, which DFT may not use (10 atoms): 18 s on 4 vCPUs (AMD EPYC).", "r²SCAN+rVV10 single point, 4 runs (10 atoms): from 24 s (32 k-points) to 46 s (49 k-points, spin-polarised) on 4 vCPUs (Intel Xeon), summing to 2.4 min.", "r²SCAN+rVV10 relaxation, 4 runs (10 atoms): from 34 s (32 k-points, 2 steps) to 2.9 min (49 k-points, 9 steps) on 4 vCPUs (Intel Xeon), summing to 6.3 min.", "r²SCAN+rVV10 single point with band energies, 2 runs (10 atoms, 49 k-points): 26 s (bands at 33 k-points) and 28 s (bands at 47 k-points) on 4 vCPUs (Intel Xeon).", "r²SCAN+rVV10+SOC single point with band energies (10 atoms, 32 k-points, bands at 10 k-points): 18 s on 16 vCPUs (AMD EPYC).", "Together these used 44 vCPU-minutes."]}}